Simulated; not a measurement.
{"material": "Fm-3m Cu(100) on Pbca HfO₂(010)", "family": "metals on semiconductors and insulators", "design": {"substrate": "HfO2 Pbca", "film": "Cu", "fit": 1}, "method": "One abrupt interface between two stoichiometric slabs in vacuum, at 0 K, with the film strained to the substrate. Indices are on the axes of each space group's standard setting. Each crystal was relaxed beforehand in r²SCAN+rVV10 in VASP. The learned potential PET-MAD ranked its faces and endings, and with D3 chose the arrangement, and but for magnetic metals and some other magnets set the film's thinning and inner displacements and each slab's far face, which DFT holds as they are. r²SCAN+rVV10 in our DFT code (PAW, 480 eV, dipole correction) relaxed up to 6 Å on each side of the interface, and the same atoms of each slab alone, for up to three pairs of endings. The values are those of the pair with the highest work of separation less the cost of its two cuts, which is the potential's less what the bare slabs gain in DFT. Band edges are those of the unstrained bulk crystals in HSE06, plus any spin–orbit shift from r²SCAN in VASP, lined up by the atoms' potentials in each slab's middle, and followed to the interface along any field there.", "check_against_measurements": {"summary": "The barriers were compared with published measurements on 249 pairs, whatever face was measured and with a pair's two barriers related by its measured gap, and were 0.45 eV off for electrons and 0.53 for holes (root mean square), with the largest misses on wide gaps. Their differences between two substrates under one metal beat predicting none, though for electrons only narrowly without the gaps of over 5 eV, but those between two metals on one substrate didn't: they were 0.44 eV off against 0.38, though 70% of those measured at 0.2 eV or more had the right sign. The works were compared with those of 62 pairs, mostly from liquid drops on ceramics or glass and then raised by 28% (the median by which the solid metals' calculated surface energies exceed their liquids' measured surface tensions), and were 0.76 J/m² too high on average, most of all on nitrides, SiC and diamond, and their differences were worse than predicting none (1.04 against 0.54 J/m²). The dipole is unchecked. Where two metals' barriers were calculated to differ by 0.65 eV or more, the measured difference was typically a third of that, so a ranking of metals is the calculation's, and may not hold in real contacts. The 25 electron barriers that were calculated at 0.6 eV or less, with 1.5 eV or more for holes, were 0.5 eV too low on average. About a fifth of the library was added after this comparison: most of its magnets, ordered alloys and semimetals, every crystal of over 24 atoms, and those with Pr, Nd or a noble gas. Eleven electron barriers with those metals, seven of them Cr's, were then 0.77 eV off, or 0.43 without Cr on BN, which was 2.2 eV too low. Three more were stopped unfinished.", "properties": {"electron barrier": {"bar": "missed, with an error in a change of substrate of 0.63 eV, against a bar of 0.40 and 1.31 for predicting no change", "least_change_taken_as_resolved": "0.65 eV"}, "hole barrier": {"bar": "missed, with an error in a change of substrate of 0.80 eV, against a bar of 0.40 and 1.71 for predicting no change", "least_change_taken_as_resolved": "0.8 eV"}}, "failed": {"a barrier's change between two metals on one substrate": "an error of 0.44 eV, against a bar of 0.40 and 0.38 for predicting no change", "work of separation": "an error in a change of 1.04 J/m², against a bar of 0.45 and 0.54 for predicting no change"}}, "warnings": ["Nothing tests how far the two crystals would react in time, or whether this interface could be grown. Other faces, endings or oxygen contents can give very different values."], "caution": "Some of these results are doubtful; see the notes after them.", "substrate": {"formula": "HfO2", "space_group": "Pbca", "lattice_lengths_A": [5.037, 9.968, 5.214], "face": "(010)", "cells_in_the_ending": 1, "outer_planes_before_relaxing": "O₂, Hf₂ at 0.9 Å, O₂ at 1.8 Å, O₂ at 2.3 Å", "on_the_relaxed_bare_face": "each element's outermost atom lies at a depth of 0.0 Å for O and 1.0 Å for Hf", "hse06_gap_eV": 6.01, "r2scan_rvv10_gap_without_spin_orbit_coupling_eV": 4.88, "spin_orbit_coupling_included": true, "bare_ionisation_energy_eV": 8.65, "bare_electron_affinity_eV": 2.64}, "film": {"formula": "Cu", "space_group": "Fm-3m", "lattice_lengths_A": [3.569, 3.569, 3.569], "face": "(100)", "cells_in_the_ending": 1, "outer_planes_before_relaxing": "Cu, Cu at 1.8 Å", "note": "The lattice lengths are the unstrained crystal's, and the bare levels the strained film's.", "bare_work_function_eV": 4.56}, "fit": "4 cells of Cu(100) on 1 of HfO₂(010), with [01-1] along [100], in 26.3 Å² and 76 atoms; the film is strained by +3.3% and −0.2% in the plane and −2.1% along its normal", "values": {"electron_barrier_eV": 1.81, "hole_barrier_eV": 4.2, "work_of_separation_J_per_m2": 1.52, "shortest_distance_across_A": 1.92, "interface_dipole_eV": 0.11}, "standard_errors": {}, "definitions": {"electron_barrier_eV": "The substrate's conduction edge less the Fermi level.", "hole_barrier_eV": "The Fermi level less the substrate's valence edge.", "work_of_separation_J_per_m2": "The energy to part the interface into two relaxed slabs, with the film still strained.", "shortest_distance_across_A": "The shortest distance between an atom of the substrate and one of the film.", "interface_dipole_eV": "How far joining raises the film's levels against the substrate's, from where a common vacuum level puts them."}, "search": ["the learned potential PET-MAD, with D3's dispersion, relaxed 32 placings, and has a work of separation of 1.72 J/m² for this one", "HfO₂ ends, before relaxing and in one cell of its face, in O₂, Hf₂ at 0.9 Å, O₂ at 1.8 Å, O₂ at 2.3 Å"], "other_endings": [], "bonding": "shortest distance across 1.92 Å (Cu–O, the film's atom first); contacts within 1.17 times their covalent radii and 0.7 Å of both atoms' shortest: Cu–O 11.4 per nm² at 1.92–2.12 Å, Cu–Hf 3.8 per nm² at 2.93 Å", "structure": {"cell_A": [[5.037, 0.0, 0.0], [0.0, 5.214, 0.0], [0.0, 0.0, 44.8]], "symbols": "O O Hf Hf O O O O Hf Hf O O O O Hf Hf O O O O Hf Hf O O O O Hf Hf O O O O Hf Hf O O O O Hf Hf O O O O Hf Hf O O Cu Cu Cu Cu Cu Cu Cu Cu Cu Cu Cu Cu Cu Cu Cu Cu Cu Cu Cu Cu Cu Cu Cu Cu Cu Cu Cu Cu", "substrate_atoms": 48, "positions_from_the_learned_potential_A": [[4.57, 4.41, 6.79], [2.06, 3.42, 6.79], [3.69, 2.94, 7.8], [1.17, 4.88, 7.8], [2.49, 1.2, 8.61], [5.0, 1.41, 8.61], [2.56, 3.92, 9.22], [0.04, 3.9, 9.22], [1.27, 2.38, 10.05], [3.79, 0.23, 10.05], [0.63, 0.66, 11.0], [3.15, 1.95, 11.0], [3.17, 4.57, 11.81], [0.65, 3.25, 11.81], [3.81, 2.79, 12.75], [1.29, 5.03, 12.75], [5.02, 1.24, 13.67], [2.51, 1.36, 13.67], [0.01, 3.97, 14.14], [2.53, 3.85, 14.14], [1.23, 2.42, 15.05], [3.75, 0.18, 15.05], [1.86, 0.64, 15.98], [4.37, 1.96, 15.98], [4.37, 4.57, 16.8], [1.86, 3.25, 16.8], [3.75, 2.79, 17.74], [1.23, 5.03, 17.74], [2.53, 1.24, 18.65], [0.01, 1.36, 18.65], [2.51, 3.97, 19.12], [5.02, 3.85, 19.12], [1.29, 2.42, 20.03], [3.81, 0.18, 20.03], [0.64, 0.66, 21.0], [3.15, 1.94, 21.02], [3.16, 4.56, 21.81], [0.64, 3.26, 21.81], [3.81, 2.81, 22.73], [1.29, 5.01, 22.71], [0.05, 1.28, 23.62], [2.56, 1.31, 23.68], [0.0, 4.01, 24.17], [2.51, 3.83, 24.18], [1.22, 2.37, 25.01], [3.74, 0.24, 25.03], [2.0, 0.79, 26.08], [4.48, 1.9, 25.89], [4.56, 4.58, 38.01], [0.78, 3.28, 36.33], [4.56, 4.58, 34.59], [0.78, 3.28, 32.87], [4.56, 4.57, 31.16], [0.81, 3.29, 29.43], [4.53, 4.54, 27.77], [2.04, 4.58, 38.01], [3.3, 3.28, 36.33], [2.04, 4.58, 34.59], [3.3, 3.28, 32.87], [2.04, 4.59, 31.18], [3.27, 3.3, 29.44], [2.0, 4.54, 27.55], [4.56, 1.97, 38.01], [0.78, 0.67, 36.33], [4.56, 1.97, 34.59], [0.78, 0.67, 32.87], [4.56, 1.98, 31.14], [0.79, 0.65, 29.44], [4.57, 2.0, 27.8], [2.04, 1.97, 38.01], [3.3, 0.67, 36.33], [2.04, 1.97, 34.59], [3.3, 0.67, 32.87], [2.04, 1.97, 31.17], [3.29, 0.65, 29.44], [2.05, 2.03, 27.73]], "relaxed_positions_A": [[4.57, 4.41, 6.79], [2.06, 3.42, 6.79], [3.69, 2.94, 7.8], [1.17, 4.88, 7.8], [2.49, 1.2, 8.61], [5.0, 1.41, 8.61], [2.56, 3.92, 9.22], [0.04, 3.9, 9.22], [1.27, 2.38, 10.05], [3.79, 0.23, 10.05], [0.63, 0.66, 11.0], [3.15, 1.95, 11.0], [3.17, 4.57, 11.81], [0.65, 3.25, 11.81], [3.81, 2.79, 12.75], [1.29, 5.03, 12.75], [5.02, 1.24, 13.67], [2.51, 1.36, 13.67], [0.01, 3.97, 14.14], [2.53, 3.85, 14.14], [1.23, 2.42, 15.05], [3.75, 0.18, 15.05], [1.86, 0.64, 15.98], [4.37, 1.96, 15.98], [4.37, 4.57, 16.8], [1.86, 3.25, 16.8], [3.75, 2.79, 17.74], [1.23, 5.03, 17.74], [2.53, 1.24, 18.65], [0.01, 1.36, 18.65], [2.51, 3.97, 19.12], [5.02, 3.85, 19.12], [1.29, 2.42, 20.03], [3.81, 0.18, 20.03], [0.66, 0.64, 20.96], [3.17, 1.96, 20.98], [3.18, 4.56, 21.79], [0.65, 3.26, 21.79], [3.81, 2.8, 22.74], [1.29, 5.02, 22.72], [0.04, 1.27, 23.58], [2.55, 1.32, 23.63], [0.0, 4.01, 24.14], [2.51, 3.84, 24.14], [1.22, 2.38, 24.99], [3.74, 0.23, 25.05], [1.97, 0.78, 26.03], [4.46, 1.92, 25.83], [4.55, 4.55, 38.02], [0.77, 3.24, 36.34], [4.55, 4.55, 34.59], [0.77, 3.24, 32.88], [4.55, 4.54, 31.15], [0.79, 3.26, 29.4], [4.52, 4.5, 27.71], [2.03, 4.55, 38.02], [3.29, 3.24, 36.34], [2.03, 4.55, 34.59], [3.29, 3.24, 32.88], [2.03, 4.56, 31.16], [3.26, 3.26, 29.41], [2.0, 4.5, 27.52], [4.55, 1.94, 38.02], [0.77, 0.64, 36.34], [4.55, 1.94, 34.59], [0.77, 0.64, 32.88], [4.55, 1.95, 31.13], [0.77, 0.62, 29.41], [4.56, 1.95, 27.75], [2.03, 1.94, 38.02], [3.29, 0.64, 36.34], [2.03, 1.94, 34.59], [3.29, 0.64, 32.88], [2.03, 1.93, 31.16], [3.28, 0.62, 29.4], [2.04, 2.0, 27.71]], "largest_force_eV_per_A": 0.035}, "notes_on_the_results": {"known_limit": "Against measurements of liquid metals on crystals with a gap, this method's works of separation did worse than predicting no change. They are those of ideal, clean faces, and can be many times the measured ones, above all on diamond, SiC and nitrides. "}, "run_times": ["structure search with the learned potential PET-MAD and D3 (76 atoms): 160 s on 16 vCPUs (AMD EPYC).", "r²SCAN+rVV10 potentials and edges of a bulk crystal in our DFT code (24 atoms): 12 s on 16 vCPUs (Intel Xeon).", "HSE06 band edges of a bulk crystal in our DFT code (24 atoms): 25 s on 60 vCPUs (AMD EPYC).", "r²SCAN+rVV10 relaxation of a slab in our DFT code, 3 runs (28 to 76 atoms): 29 to 311 s each on 16 vCPUs (AMD EPYC).", "r²SCAN+rVV10 single point of a slab in our DFT code, 3 runs (28 to 76 atoms): 46 to 172 s each on 16 vCPUs (AMD EPYC, Intel Xeon)."]}